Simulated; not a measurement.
{"series": "Selective deposition: MoCl₅ [molybdenum pentachloride] on a layer of each inhibitor on hydroxylated wurtzite ZnO(0001), with 5.6 bridging OH per nm²", "what_changes": "the inhibitor", "about": "These values are gathered from the members' own records, and the series may have further members that aren't given here. A pair of members is compared in the methods that have both. The methods disagree on it if two put it in opposite orders, each by more than any stated margin, and it's otherwise too close to tell if one is within that margin. Signs are counted likewise. A percentage is null where the mean size is within the margin. Agreement between methods doesn't show that they're right.", "quantities": [{"quantity": "the whole precursor's adsorption energy on the full layer, in eV", "methods_and_checks": ["Plane-wave PAW DFT on slabs in the DFT code. Learned potentials proposed the structures, r²SCAN+rVV10 converged them, and any other method is a single point on those. Energies have no zero-point terms. Each member has the fastest of its searched reactions, by transition-state theory at 250 °C and 10 Pa, so the sort can change along the series. A product can fall back until its by-product leaves, or until a further step uses it up, which is assumed to take a second. An H atom that splits off an arriving molecule on a metal is assumed not to return. The layer is one packing in a small periodic cell, on an ideal slab, and a missing molecule repeats in every cell. A real layer has a range of gaps, and boundaries and dirt, and can spread aside to make room. A co-reactant can also change it, as by hydrolysing a silane's remaining ligands. So these numbers don't say whether a real film grows. No barrier in a layer has been checked against a measurement. Forty cases on layers were searched again, from another seed and with twice the effort. In r²SCAN+rVV10, 76 bound states moved by 0.06 eV on average (5% of the binding), and three were lower by 0.2 to 0.9 eV. 126 reactions' tops moved by 0.15 eV (13% of their mean distance from the gas's level): 12 were lower by 0.2 to 1.3 eV, and 14 higher by 0.2 to 1.0. So the fastest rate at 250 °C moved over a hundredfold on 17 of 75 faces. Both searches share their potentials and their rules for sites, and can miss the same path. These are calculated steps on ideal slabs, and no forecast of whether or where a film grows, even where the methods agree. A rule that we built on such steps called 22 of 50 published cases of selective deposition rightly (44%), where always saying “no selectivity” gets 25."], "members": [{"member": "BuSH [butanethiol]", "r²SCAN+rVV10": -0.47, "rev-vdW-DF2": -0.39, "optB88-vdW": -0.59, "HSE06-D3(BJ)": -0.37}, {"member": "SiMe₃(NMe₂) [(dimethylamino)trimethylsilane]", "r²SCAN+rVV10": -0.48, "rev-vdW-DF2": -0.44, "optB88-vdW": -0.61, "HSE06-D3(BJ)": -0.37}, {"member": "aniline", "note": "It's held by a transfer of charge, with no bond, and so this depends on its coverage.", "r²SCAN+rVV10": -0.99, "rev-vdW-DF2": -0.79, "optB88-vdW": -1.03, "HSE06-D3(BJ)": -0.97}], "agreement": {"margin": 0.1, "all methods": {"on_each_member's_sign": {"agree": 3, "disagree": 0}, "on_each_pair's_order": {"agree": 2, "disagree": 0, "too_close_to_tell": 1}}, "rev-vdW-DF2 against r²SCAN+rVV10": {"on_each_member's_sign": {"agree": 3, "disagree": 0}, "on_each_pair's_order": {"agree": 2, "disagree": 0, "too_close_to_tell": 1}, "mean_difference": 0.107, "mean_absolute_difference_as_percent_of_the_mean_size": 16.5, "mean_absolute_difference_in_changes_between_members_as_percent_of_their_mean_size": 30.8}, "optB88-vdW against r²SCAN+rVV10": {"on_each_member's_sign": {"agree": 3, "disagree": 0}, "on_each_pair's_order": {"agree": 2, "disagree": 0, "too_close_to_tell": 1}, "mean_difference": -0.0967, "mean_absolute_difference_as_percent_of_the_mean_size": 14.9, "mean_absolute_difference_in_changes_between_members_as_percent_of_their_mean_size": 17.3}, "HSE06-D3(BJ) against r²SCAN+rVV10": {"on_each_member's_sign": {"agree": 3, "disagree": 0}, "on_each_pair's_order": {"agree": 2, "disagree": 0, "too_close_to_tell": 1}, "mean_difference": 0.0767, "mean_absolute_difference_as_percent_of_the_mean_size": 11.9, "mean_absolute_difference_in_changes_between_members_as_percent_of_their_mean_size": 17.3}}}, {"quantity": "the energy of the fastest reaction's top on the full layer, from the reactants, in eV", "methods_and_checks": ["Plane-wave PAW DFT on slabs in the DFT code. Learned potentials proposed the structures, r²SCAN+rVV10 converged them, and any other method is a single point on those. Energies have no zero-point terms. Each member has the fastest of its searched reactions, by transition-state theory at 250 °C and 10 Pa, so the sort can change along the series. A product can fall back until its by-product leaves, or until a further step uses it up, which is assumed to take a second. An H atom that splits off an arriving molecule on a metal is assumed not to return. The layer is one packing in a small periodic cell, on an ideal slab, and a missing molecule repeats in every cell. A real layer has a range of gaps, and boundaries and dirt, and can spread aside to make room. A co-reactant can also change it, as by hydrolysing a silane's remaining ligands. So these numbers don't say whether a real film grows. No barrier in a layer has been checked against a measurement. Forty cases on layers were searched again, from another seed and with twice the effort. In r²SCAN+rVV10, 76 bound states moved by 0.06 eV on average (5% of the binding), and three were lower by 0.2 to 0.9 eV. 126 reactions' tops moved by 0.15 eV (13% of their mean distance from the gas's level): 12 were lower by 0.2 to 1.3 eV, and 14 higher by 0.2 to 1.0. So the fastest rate at 250 °C moved over a hundredfold on 17 of 75 faces. Both searches share their potentials and their rules for sites, and can miss the same path. These are calculated steps on ideal slabs, and no forecast of whether or where a film grows, even where the methods agree. A rule that we built on such steps called 22 of 50 published cases of selective deposition rightly (44%), where always saying “no selectivity” gets 25."], "members": [{"member": "BuSH [butanethiol]", "note": "[C₄H₉S]* + MoCl₅ → Cl* + [C₄H₉S]MoCl₄, where the inhibitor's group is in square brackets. Its top is a constrained structure, and no saddle. Somewhere on its path other bonds changed too, or an inhibitor was pushed up.", "r²SCAN+rVV10": 1.21, "rev-vdW-DF2": 1.56, "optB88-vdW": 1.3, "HSE06-D3(BJ)": 1.3}, {"member": "SiMe₃(NMe₂) [(dimethylamino)trimethylsilane]", "note": "O–[C₃H₉Si]* + MoCl₅ → O–MoCl₄* + [C₃H₉Si]Cl, where the inhibitor's group is in square brackets. Its top is a constrained structure, and no saddle. Somewhere on its path other bonds changed too, or an inhibitor was pushed up.", "r²SCAN+rVV10": 0.73, "rev-vdW-DF2": 1.29, "optB88-vdW": 1.0, "HSE06-D3(BJ)": 1.3}, {"member": "aniline", "note": "[C₆H₅N]H* + MoCl₅ → [C₆H₅N]MoCl₄* + HCl, where the inhibitor's group is in square brackets. Its top is a constrained structure, and no saddle.", "r²SCAN+rVV10": 3.18, "rev-vdW-DF2": 3.66, "optB88-vdW": 3.51, "HSE06-D3(BJ)": 3.19}], "agreement": {"margin": 0.1, "all methods": {"on_each_member's_sign": {"agree": 3, "disagree": 0}, "on_each_pair's_order": {"agree": 2, "disagree": 0, "too_close_to_tell": 1}}, "rev-vdW-DF2 against r²SCAN+rVV10": {"on_each_member's_sign": {"agree": 3, "disagree": 0}, "on_each_pair's_order": {"agree": 3, "disagree": 0}, "mean_difference": 0.463, "mean_absolute_difference_as_percent_of_the_mean_size": 27.1, "mean_absolute_difference_in_changes_between_members_as_percent_of_their_mean_size": 8.6}, "optB88-vdW against r²SCAN+rVV10": {"on_each_member's_sign": {"agree": 3, "disagree": 0}, "on_each_pair's_order": {"agree": 3, "disagree": 0}, "mean_difference": 0.23, "mean_absolute_difference_as_percent_of_the_mean_size": 13.5, "mean_absolute_difference_in_changes_between_members_as_percent_of_their_mean_size": 9.8}, "HSE06-D3(BJ) against r²SCAN+rVV10": {"on_each_member's_sign": {"agree": 3, "disagree": 0}, "on_each_pair's_order": {"agree": 2, "disagree": 0, "too_close_to_tell": 1}, "mean_difference": 0.223, "mean_absolute_difference_as_percent_of_the_mean_size": 13.1, "mean_absolute_difference_in_changes_between_members_as_percent_of_their_mean_size": 22.9}}}, {"quantity": "the whole precursor's adsorption energy on the layer with one molecule missing, in eV", "methods_and_checks": ["Plane-wave PAW DFT on slabs in the DFT code. Learned potentials proposed the structures, r²SCAN+rVV10 converged them, and any other method is a single point on those. Energies have no zero-point terms. Each member has the fastest of its searched reactions, by transition-state theory at 250 °C and 10 Pa, so the sort can change along the series. A product can fall back until its by-product leaves, or until a further step uses it up, which is assumed to take a second. An H atom that splits off an arriving molecule on a metal is assumed not to return. The layer is one packing in a small periodic cell, on an ideal slab, and a missing molecule repeats in every cell. A real layer has a range of gaps, and boundaries and dirt, and can spread aside to make room. A co-reactant can also change it, as by hydrolysing a silane's remaining ligands. So these numbers don't say whether a real film grows. No barrier in a layer has been checked against a measurement. Forty cases on layers were searched again, from another seed and with twice the effort. In r²SCAN+rVV10, 76 bound states moved by 0.06 eV on average (5% of the binding), and three were lower by 0.2 to 0.9 eV. 126 reactions' tops moved by 0.15 eV (13% of their mean distance from the gas's level): 12 were lower by 0.2 to 1.3 eV, and 14 higher by 0.2 to 1.0. So the fastest rate at 250 °C moved over a hundredfold on 17 of 75 faces. Both searches share their potentials and their rules for sites, and can miss the same path. These are calculated steps on ideal slabs, and no forecast of whether or where a film grows, even where the methods agree. A rule that we built on such steps called 22 of 50 published cases of selective deposition rightly (44%), where always saying “no selectivity” gets 25."], "members": [{"member": "BuSH [butanethiol]", "r²SCAN+rVV10": -2.06, "rev-vdW-DF2": -1.67, "optB88-vdW": -1.95, "HSE06-D3(BJ)": -2.23}, {"member": "SiMe₃(NMe₂) [(dimethylamino)trimethylsilane]", "r²SCAN+rVV10": -4.09, "rev-vdW-DF2": -3.52, "optB88-vdW": -3.84, "HSE06-D3(BJ)": -4.41}, {"member": "aniline", "note": "It's held by a transfer of charge, with no bond, and so this depends on its coverage.", "r²SCAN+rVV10": -0.97, "rev-vdW-DF2": -0.83, "optB88-vdW": -1.11, "HSE06-D3(BJ)": -1.02}], "agreement": {"margin": 0.1, "all methods": {"on_each_member's_sign": {"agree": 3, "disagree": 0}, "on_each_pair's_order": {"agree": 3, "disagree": 0}}, "rev-vdW-DF2 against r²SCAN+rVV10": {"on_each_member's_sign": {"agree": 3, "disagree": 0}, "on_each_pair's_order": {"agree": 3, "disagree": 0}, "mean_difference": 0.367, "mean_absolute_difference_as_percent_of_the_mean_size": 15.4, "mean_absolute_difference_in_changes_between_members_as_percent_of_their_mean_size": 13.8}, "optB88-vdW against r²SCAN+rVV10": {"on_each_member's_sign": {"agree": 3, "disagree": 0}, "on_each_pair's_order": {"agree": 3, "disagree": 0}, "mean_difference": 0.0733, "mean_absolute_difference_as_percent_of_the_mean_size": 7.0, "mean_absolute_difference_in_changes_between_members_as_percent_of_their_mean_size": 12.5}, "HSE06-D3(BJ) against r²SCAN+rVV10": {"on_each_member's_sign": {"agree": 3, "disagree": 0}, "on_each_pair's_order": {"agree": 3, "disagree": 0}, "mean_difference": -0.18, "mean_absolute_difference_as_percent_of_the_mean_size": 7.6, "mean_absolute_difference_in_changes_between_members_as_percent_of_their_mean_size": 8.7}}}]}